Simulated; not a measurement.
{"title": "Diffusion of Si through hexagonal MoC, as an interstitial", "series": ["Guests in hexagonal MoC, between the sites", "Si in conducting carbides, between the sites"], "method": "Plane-wave PAW DFT in our DFT code, in a neutral periodic cell of the ideal crystal, of fixed size, at 0 K, with no zero-point energy or spin–orbit coupling. The learned potential PET-OMat-S 1.0 proposed starting structures, and gives none of the values. r²SCAN relaxed them with quicker settings: a 2×2×2 k-mesh, a smearing of 0.2 eV, coarser grids, larger cores for a host's late metals, and plane waves that fade out around 390 eV. r²SCAN's energies are single points at those structures, on a 6×6×6 mesh (interpolated from a coarser one) with that cutoff at 450 eV and a search for lower electronic and magnetic states, and are extrapolated from a smearing of 0.1 eV to none. PBEsol, RPBE and optB86b-vdW gave single points on the coarse mesh, with spin only where r²SCAN has moments and with those structures stretched to each one's own lattice, and take r²SCAN's correction for the mesh. HSE06 did likewise at r²SCAN's lattice, for r²SCAN's lowest form and highest saddle alone, though a hybrid on so coarse a mesh is unreliable in a conductor.", "search": "The potential found 9 forms and tried 61 paths between them. r²SCAN then made 14 relaxations, screened the saddles that could matter by single points, and made 6 climbing-image elastic bands, from bent starts. No saddle's vibrations were calculated. The search lets the guest push out a host atom that stays near, but adds no other defect to the ideal crystal. This is diffusion through the perfect lattice, while in a real film grain boundaries are often much faster.", "definitions": "The migration barrier is the highest saddle of the lowest path found on which the guest can travel without end, over the defect's lowest form. The highest saddle over the guest's own element is the solution energy plus the barrier. The guest comes from diamond-cubic Si. The host's formation energy takes its carbon from diamond. A relaxation volume is by how much the defect would swell the crystal at a fixed shape (which the bulk modulus also assumes), and directions are on the conventional cell's three axes.", "known_errors": "Interstitials' barriers in compounds haven't been checked against measurements. In tests, a final mesh 1.6 times as dense moved 9 barriers by 0.01 eV on average (0.4% of their size, and 0.03 eV at most), and 21 vacancies' formation energies by 0.03 eV on average (1.4% of their size, and 0.13 eV at most). Cells of twice the size moved 14 barriers by 0.09 eV on average (3.0% of their size, and 0.39 eV at most), and 12 vacancies' formation energies by 0.07 eV on average (2.3% of their size, and 0.29 eV at most). VASP in our DFT code's place moved 7 barriers by 0.01 eV on average (0.3% of their size, and 0.02 eV at most), and 4 vacancies' formation energies by 0.01 eV on average (0.3% of their size, and 0.02 eV at most). The search can miss a lower path or form. Of 53 routes that a test searched again, twice as hard and with other potentials, 4 ended with a saddle or a resting form over 0.1 eV lower, and 2 with one that much higher, by up to 23% of the barrier. ", "host": {"name": "hexagonal MoC", "structure": "WC type", "space_group": "P-6m2 (187)", "r²SCAN lattice constants, Å": [2.912, 2.912, 2.817], "r²SCAN bulk modulus, GPa": 365, "supercell": "128 sites, at least 11.27 Å from their images", "formation energy, eV per atom": {"r²SCAN": -0.21, "PBEsol": -0.23, "RPBE": -0.18, "optB86b-vdW": -0.23}, "r²SCAN mean Bader charges, e": {"Mo": 1.34, "C": -1.34}, "r²SCAN chemical potentials, in eV from the pure elements'": {"Mo-rich": {"Mo": 0.0, "C": -0.43}, "C-rich": {"Mo": -0.43, "C": 0.0}}}, "values": {"migration barrier, eV": {"r²SCAN": 2.16, "PBEsol": 1.7, "RPBE": 1.78, "optB86b-vdW": 1.84, "HSE06": 2.03}, "solution energy, eV": {"r²SCAN": 4.5, "PBEsol": 4.48, "RPBE": 4.53, "optB86b-vdW": 4.6}, "highest saddle over the guest's own element, eV": {"r²SCAN": 6.66, "PBEsol": 6.19, "RPBE": 6.31, "optB86b-vdW": 6.44}, "directions": "That barrier is for travel within the (0 0 1) plane or any equivalent.", "migration barrier in all three dimensions (an upper bound), eV": {"r²SCAN": 5.06, "PBEsol": 5.15, "RPBE": 4.76, "optB86b-vdW": 4.92}, "agreement": "r²SCAN, PBEsol, RPBE and optB86b-vdW put the migration barrier from 1.70 to 2.16 eV, a spread of 21% of r²SCAN's value."}, "rates": {"about": "Each is log₁₀ of a rate in s⁻¹, as ν exp(−E/kT) with that functional's energy. ν is 9.8 THz, the frequency in a sine-shaped well of the limiting hop's r²SCAN height, length and mass. That leaves out the entropy and the number of equivalent hops, which can add two or more decades, and an error of 0.1 eV is 0.75 decades at 400 °C.", "one interstitial's passages over the highest saddle": {"100 °C": {"r²SCAN": -16.2, "PBEsol": -10.0, "RPBE": -11.1, "optB86b-vdW": -11.9}, "400 °C": {"r²SCAN": -3.2, "PBEsol": 0.2, "RPBE": -0.3, "optB86b-vdW": -0.8}, "800 °C": {"r²SCAN": 2.8, "PBEsol": 5.0, "RPBE": 4.6, "optB86b-vdW": 4.4}}}, "the lowest form, in r²SCAN": {"form": "The guest lies off the sites, 1.68 Å from the nearest.", "guest's nearest atoms' distances, Å": {"C": [1.81, 1.81, 1.81], "Mo": [2.32, 2.32, 2.32, 2.32, 2.32, 2.32]}, "guest's Bader charge, e": 1.85, "guest's Bader volume, Å³": 5.4, "guest's moment, μB": 0.0, "relaxation volume, Å³": 13.5, "atoms around the guest (x y z from it, Å)": "C 1.56 0.90 0.00; C -1.56 0.90 0.00; C 0.00 -1.81 0.00; Mo 1.54 -0.89 -1.49; Mo 0.00 1.78 -1.49; Mo 1.54 -0.89 1.49; Mo -1.54 -0.89 -1.49; Mo 0.00 1.78 1.49; Mo -1.54 -0.89 1.49; C 1.48 0.85 -2.84; C 1.48 0.85 2.84; C -1.48 0.85 -2.84; C -1.48 0.85 2.84; C 0.00 -1.71 -2.84; C 0.00 -1.71 2.84; C 0.00 3.39 0.00; C 2.94 -1.70 0.00; C -2.94 -1.70 0.00"}, "the highest saddle, in r²SCAN": {"on a hop in which": "an atom of C moves 1.73 Å and the guest moves 1.61 Å", "guest's nearest atoms' distances, Å": {"C": [2.03, 2.19, 2.23], "Mo": [2.23, 2.23, 2.24, 2.24]}, "guest's Bader charge, e": 0.98, "guest's Bader volume, Å³": 8.2, "guest's moment, μB": 0.0, "relaxation volume, Å³": 13.7, "atoms around the guest (x y z from it, Å)": "C 0.58 1.95 0.00; C -2.15 0.42 0.00; C -0.66 -2.13 0.00; Mo 0.83 -1.42 -1.51; Mo 0.83 -1.42 1.51; Mo -0.83 1.35 1.59; Mo -0.83 1.35 -1.59; Mo -2.13 -1.28 1.42; Mo -2.13 -1.28 -1.42; Mo 2.23 1.26 1.42; Mo 2.23 1.26 -1.42; C 0.77 0.40 2.85; C 0.77 0.40 -2.85; C -0.63 2.93 0.00; C 2.24 -2.16 0.00"}, "path": {"about": "Energies here are r²SCAN's with the quicker settings, over form A, which is the lowest with the final ones. These hops can be repeated without end, and each round advances the guest by 2.91 Å along [1 0 0] on average.", "forms": {"A": {"energy, eV": 0.0, "form": "The guest lies off the sites, 1.68 Å from the nearest."}, "B": {"energy, eV": 1.24, "form": "The guest is on a site of C, 0.15 Å from its centre. An atom of C (1.9 Å from the guest) lies off the sites, 1.59 Å from an atom of C."}}, "hops": [{"from": "A", "to": "B", "in which": "an atom of C moves 1.73 Å and the guest moves 1.61 Å", "top, eV": 2.18}, {"from": "B", "to": "A", "in which": "an atom of C moves 1.73 Å and the guest moves 1.61 Å", "top, eV": 2.18}]}, "run_times": ["r²SCAN relaxation of the perfect supercell, in our DFT code (128 atoms): 54 s on 16 vCPUs (AMD EPYC).", "r²SCAN single points at the full cutoff, on the fine mesh with a search for lower electronic states, and on the coarse mesh, in our DFT code, 4 runs (128 to 129 atoms): 450 to 948 s each on 16 vCPUs (AMD EPYC, Intel Xeon).", "single points in PBEsol, RPBE, optB86b-vdW, in our DFT code, 2 runs (128 to 129 atoms): 96 to 1,434 s each on 8 vCPUs (AMD EPYC, Intel Xeon).", "relaxations of a reference crystal or molecule in each functional, in our DFT code, 8 runs (1 to 8 atoms): 5 to 15 s each on 8 vCPUs (AMD EPYC).", "a search for forms and paths with the learned potential PET-OMat-S 1.0, which only proposes structures (129 atoms): 885 s on 8 vCPUs (Intel Xeon).", "a stretch of the search for the lowest path, which is many r²SCAN relaxations and elastic bands, in our DFT code, 2 runs (129 atoms): 2,415 to 3,612 s each on 16 vCPUs (AMD EPYC, Intel Xeon).", "single points in HSE06, in our DFT code (129 atoms): 45 s on one H100."]}